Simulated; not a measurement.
{"material": "Fm-3m Ag(110) on P-62m SrP(10-10)", "family": "metals on semiconductors and insulators", "design": {"substrate": "SrP", "film": "Ag", "fit": 1}, "method": "One abrupt interface between two stoichiometric slabs in vacuum, at 0 K, with the film strained to the substrate. Indices are on the axes of each space group's standard setting. Each crystal was relaxed beforehand in r²SCAN+rVV10 in VASP. The learned potential PET-MAD ranked its faces and endings, and with D3 chose the arrangement, and but for magnetic metals and some other magnets set the film's thinning and inner displacements and each slab's far face, which DFT holds as they are. r²SCAN+rVV10 in our DFT code (PAW, 480 eV, dipole correction) relaxed up to 6 Å on each side of the interface, and the same atoms of each slab alone, for up to three pairs of endings. The values are those of the pair with the highest work of separation less the cost of its two cuts, which is the potential's less what the bare slabs gain in DFT. Band edges are those of the unstrained bulk crystals in HSE06, plus any spin–orbit shift from r²SCAN in VASP, lined up by the atoms' potentials in each slab's middle, and followed to the interface along any field there.", "check_against_measurements": {"summary": "The barriers were compared with published measurements on 249 pairs, whatever face was measured and with a pair's two barriers related by its measured gap, and were 0.45 eV off for electrons and 0.53 for holes (root mean square), with the largest misses on wide gaps. Their differences between two substrates under one metal beat predicting none, though for electrons only narrowly without the gaps of over 5 eV, but those between two metals on one substrate didn't: they were 0.44 eV off against 0.38, though 70% of those measured at 0.2 eV or more had the right sign. The works were compared with those of 62 pairs, mostly from liquid drops on ceramics or glass and then raised by 28% (the median by which the solid metals' calculated surface energies exceed their liquids' measured surface tensions), and were 0.76 J/m² too high on average, most of all on nitrides, SiC and diamond, and their differences were worse than predicting none (1.04 against 0.54 J/m²). The dipole is unchecked. Where two metals' barriers were calculated to differ by 0.65 eV or more, the measured difference was typically a third of that, so a ranking of metals is the calculation's, and may not hold in real contacts. The 25 electron barriers that were calculated at 0.6 eV or less, with 1.5 eV or more for holes, were 0.5 eV too low on average. About a fifth of the library was added after this comparison: most of its magnets, ordered alloys and semimetals, every crystal of over 24 atoms, and those with Pr, Nd or a noble gas. Eleven electron barriers with those metals, seven of them Cr's, were then 0.77 eV off, or 0.43 without Cr on BN, which was 2.2 eV too low. Three more were stopped unfinished.", "properties": {"electron barrier": {"bar": "missed, with an error in a change of substrate of 0.63 eV, against a bar of 0.40 and 1.31 for predicting no change", "least_change_taken_as_resolved": "0.65 eV"}, "hole barrier": {"bar": "missed, with an error in a change of substrate of 0.80 eV, against a bar of 0.40 and 1.71 for predicting no change", "least_change_taken_as_resolved": "0.8 eV"}}, "failed": {"a barrier's change between two metals on one substrate": "an error of 0.44 eV, against a bar of 0.40 and 0.38 for predicting no change", "work of separation": "an error in a change of 1.04 J/m², against a bar of 0.45 and 0.54 for predicting no change"}}, "known_limit": "Against measurements of liquid metals on crystals with a gap, this method's works of separation did worse than predicting no change. They are those of ideal, clean faces, and can be many times the measured ones, above all on diamond, SiC and nitrides.", "warnings": ["Nothing tests how far the two crystals would react in time, or whether this interface could be grown. Other faces, endings or oxygen contents can give very different values."], "caution": "Some of these results are doubtful; see the notes after them.", "substrate": {"formula": "SrP", "space_group": "P-62m", "lattice_lengths_A": [8.055, 8.055, 6.027], "face": "(10-10)", "cells_in_the_ending": 1, "outer_planes_before_relaxing": "SrP₂, Sr at 0.4 Å, Sr₂P₂ at 2.5 Å", "on_the_relaxed_bare_face": "each element's outermost atom lies at a depth of 0.0 Å for Sr and 0.1 Å for P", "hse06_gap_eV": 1.14, "r2scan_rvv10_gap_without_spin_orbit_coupling_eV": 0.73, "spin_orbit_coupling_included": true, "bare_ionisation_energy_eV": 3.23, "bare_electron_affinity_eV": 2.1}, "film": {"formula": "Ag", "space_group": "Fm-3m", "lattice_lengths_A": [4.083, 4.083, 4.083], "face": "(110)", "cells_in_the_ending": 1, "outer_planes_before_relaxing": "Ag, Ag at 1.4 Å, Ag at 2.9 Å", "note": "The lattice lengths are the unstrained crystal's, and the bare levels the strained film's.", "bare_work_function_eV": 4.22}, "fit": "4 cells of Ag(110) on 1 of SrP(10-10), with [1-10] along [0001], in 48.5 Å² and 80 atoms; the film is strained by +4.4% and −1.4% in the plane and −0.5% along its normal", "values": {"electron_barrier_eV": 0.74, "hole_barrier_eV": 0.4, "work_of_separation_J_per_m2": 1.55, "shortest_distance_across_A": 2.48, "interface_dipole_eV": 1.38}, "standard_errors": {}, "definitions": {"electron_barrier_eV": "The substrate's conduction edge less the Fermi level.", "hole_barrier_eV": "The Fermi level less the substrate's valence edge.", "work_of_separation_J_per_m2": "The energy to part the interface into two relaxed slabs, with the film still strained.", "shortest_distance_across_A": "The shortest distance between an atom of the substrate and one of the film.", "interface_dipole_eV": "How far joining raises the film's levels against the substrate's, from where a common vacuum level puts them."}, "search": ["the learned potential PET-MAD, with D3's dispersion, relaxed 32 placings, and has a work of separation of 1.59 J/m² for this one", "SrP ends, before relaxing and in one cell of its face, in SrP₂, Sr at 0.4 Å, Sr₂P₂ at 2.5 Å"], "other_endings": [], "bonding": "shortest distance across 2.48 Å (Ag–P, the film's atom first); contacts within 1.17 times their covalent radii and 0.7 Å of both atoms' shortest: Ag–P 4.1 per nm² at 2.48 Å, Ag–Sr 12.4 per nm² at 3.22–3.86 Å", "structure": {"cell_A": [[6.027, 0.0, 0.0], [0.0, 8.055, 0.0], [0.0, 0.0, 51.2]], "symbols": "Sr P P Sr Sr Sr P P Sr P P Sr Sr P P Sr Sr Sr P P Sr P P Sr Sr P P Sr Sr Sr P P Sr P P Sr Sr P P Sr Sr Sr P P Sr P P Sr Ag Ag Ag Ag Ag Ag Ag Ag Ag Ag Ag Ag Ag Ag Ag Ag Ag Ag Ag Ag Ag Ag Ag Ag Ag Ag Ag Ag Ag Ag Ag Ag", "substrate_atoms": 48, "positions_from_the_learned_potential_A": [[3.01, 5.83, 6.64], [4.91, 8.03, 6.83], [1.12, 8.03, 6.84], [0.0, 2.64, 6.93], [6.02, 6.46, 9.11], [3.01, 1.12, 9.04], [4.15, 4.02, 8.96], [1.88, 4.03, 8.96], [0.0, 2.8, 11.18], [4.87, 0.0, 11.38], [1.15, 0.0, 11.38], [3.01, 5.48, 11.57], [3.01, 1.45, 13.51], [4.87, 4.03, 13.7], [1.15, 4.03, 13.7], [0.0, 6.83, 13.9], [0.0, 2.45, 16.03], [3.01, 5.15, 16.03], [4.14, 8.05, 16.03], [1.89, 8.05, 16.03], [0.0, 6.83, 18.15], [4.87, 4.03, 18.35], [1.15, 4.03, 18.35], [3.01, 1.45, 18.54], [3.01, 5.48, 20.49], [4.87, 8.05, 20.68], [1.15, 8.05, 20.68], [0.0, 2.8, 20.88], [0.0, 6.48, 23.0], [3.01, 1.12, 23.0], [4.14, 4.03, 23.0], [1.89, 4.03, 23.0], [0.0, 2.8, 25.13], [4.87, 0.0, 25.33], [1.15, 0.0, 25.33], [3.01, 5.48, 25.52], [3.01, 1.45, 27.46], [4.87, 4.03, 27.65], [1.15, 4.03, 27.65], [6.03, 6.82, 27.88], [6.02, 2.41, 29.91], [3.02, 5.2, 29.97], [4.14, 0.01, 30.01], [1.88, 0.01, 30.01], [0.0, 6.8, 32.24], [4.91, 4.05, 32.12], [1.12, 4.05, 32.12], [3.01, 1.7, 32.41], [3.0, 2.16, 44.56], [1.49, 4.17, 43.25], [3.0, 2.16, 41.76], [1.49, 4.17, 40.35], [3.0, 2.18, 38.91], [1.5, 4.16, 37.43], [3.01, 2.18, 36.0], [1.52, 4.19, 34.55], [3.0, 6.18, 44.56], [1.49, 0.14, 43.25], [3.0, 6.18, 41.76], [1.49, 0.14, 40.35], [3.0, 6.16, 38.91], [1.5, 0.15, 37.55], [3.01, 6.15, 36.02], [1.5, 0.12, 34.79], [6.01, 2.16, 44.56], [4.51, 4.17, 43.25], [6.02, 2.16, 41.76], [4.51, 4.17, 40.35], [6.01, 2.18, 38.9], [4.51, 4.17, 37.43], [6.02, 2.18, 35.99], [4.49, 4.2, 34.55], [6.01, 6.18, 44.56], [4.51, 0.14, 43.25], [6.02, 6.18, 41.76], [4.51, 0.14, 40.35], [6.02, 6.16, 38.91], [4.51, 0.15, 37.55], [6.02, 6.15, 36.02], [4.52, 0.12, 34.79]], "relaxed_positions_A": [[3.01, 5.83, 6.64], [4.91, 8.03, 6.83], [1.12, 8.03, 6.84], [0.0, 2.64, 6.93], [6.02, 6.46, 9.11], [3.01, 1.12, 9.04], [4.15, 4.02, 8.96], [1.88, 4.03, 8.96], [0.0, 2.8, 11.18], [4.87, 0.0, 11.38], [1.15, 0.0, 11.38], [3.01, 5.48, 11.57], [3.01, 1.45, 13.51], [4.87, 4.03, 13.7], [1.15, 4.03, 13.7], [0.0, 6.83, 13.9], [0.0, 2.45, 16.03], [3.01, 5.15, 16.03], [4.14, 8.05, 16.03], [1.89, 8.05, 16.03], [0.0, 6.83, 18.15], [4.87, 4.03, 18.35], [1.15, 4.03, 18.35], [3.01, 1.45, 18.54], [3.01, 5.48, 20.49], [4.87, 8.05, 20.68], [1.15, 8.05, 20.68], [0.0, 2.8, 20.88], [0.0, 6.48, 23.0], [3.01, 1.12, 23.0], [4.14, 4.03, 23.0], [1.89, 4.03, 23.0], [0.0, 2.8, 25.13], [4.87, 0.0, 25.33], [1.15, 0.0, 25.33], [3.01, 5.48, 25.52], [3.01, 1.45, 27.46], [4.87, 4.03, 27.65], [1.15, 4.03, 27.65], [6.03, 6.82, 27.88], [6.03, 2.4, 29.9], [3.01, 5.2, 29.98], [4.14, 0.01, 30.01], [1.89, 0.01, 30.01], [-0.0, 6.8, 32.22], [4.91, 4.04, 32.13], [1.11, 4.04, 32.13], [3.01, 1.69, 32.4], [3.0, 2.15, 44.59], [1.5, 4.17, 43.29], [3.01, 2.15, 41.8], [1.5, 4.17, 40.39], [3.0, 2.18, 38.92], [1.5, 4.16, 37.43], [3.01, 2.17, 36.01], [1.53, 4.2, 34.57], [3.0, 6.18, 44.59], [1.5, 0.14, 43.29], [3.01, 6.18, 41.8], [1.5, 0.14, 40.39], [3.0, 6.15, 38.92], [1.5, 0.15, 37.55], [3.01, 6.16, 36.02], [1.49, 0.12, 34.78], [6.01, 2.15, 44.59], [4.51, 4.17, 43.29], [6.02, 2.15, 41.8], [4.51, 4.17, 40.39], [6.02, 2.19, 38.91], [4.51, 4.17, 37.43], [6.02, 2.18, 35.99], [4.49, 4.2, 34.57], [6.01, 6.18, 44.59], [4.51, 0.14, 43.29], [6.02, 6.18, 41.8], [4.51, 0.14, 40.39], [6.02, 6.16, 38.92], [4.51, 0.15, 37.55], [6.02, 6.15, 36.03], [4.52, 0.12, 34.78]], "largest_force_eV_per_A": 0.012}, "notes_on_the_results": {"warnings": ["The slab of SrP carries a field, by which its levels are put 0.28 eV higher at the interface than in its middle. The values are less sure for that.", "Alone, the slab of SrP has states deep in its gap, as a face that isn't fully reconstructed does. Its bare levels, the dipole and the work may therefore be far from a real surface's, and so may the line-up where the crystals hardly bond."]}, "run_times": ["structure search with the learned potential PET-MAD and D3 (80 atoms): 137 s on 16 vCPUs (AMD EPYC).", "r²SCAN+rVV10 potentials and edges of a bulk crystal in our DFT code (12 atoms): 7 s on 16 vCPUs (AMD EPYC).", "HSE06 band edges of a bulk crystal in our DFT code (12 atoms): 15 s on 16 vCPUs (AMD EPYC).", "r²SCAN+rVV10 relaxation of a slab in our DFT code, 3 runs (32 to 80 atoms): 28 to 152 s each on 16 vCPUs (AMD EPYC).", "r²SCAN+rVV10 single point of a slab in our DFT code, 3 runs (32 to 80 atoms): 42 to 283 s each on 16 vCPUs (AMD EPYC)."]}